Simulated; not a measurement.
{"series": "Local modes of an interstitial H paired with another defect, in θ-Al₂O₃", "what_changes": "the partner, with the pair's charge", "about": "These values are gathered from the members' own records, and the series may have further members that aren't given here. A pair of members is compared in the methods that have both. The methods disagree on it if two put it in opposite orders, each by more than any stated margin, and it's otherwise too close to tell if one is within that margin. Signs are counted likewise. A percentage is null where the mean size is within the margin. Agreement between methods doesn't show that they're right.", "quantities": [{"quantity": "the harmonic wavenumber of the highest local vibrational mode of the defect's light atoms and their neighbours, in cm⁻¹", "methods_and_checks": ["Plane-wave PAW DFT in VASP, by finite displacements, in cells of 64 to 224 sites. Each method relaxes the defect itself, on one fixed lattice. A mode counts as local only outside the host's phonon bands, so a defect with none may still vibrate faster than one whose mode lies in a gap between them. Another method's value is for the mode that is highest in r²SCAN, though it may not be that method's own highest. It's r²SCAN's value times their ratio, which may be from a smaller cell or fewer k-points. A small v is a vacancy. For modes of H, r²SCAN passed a check against 43 measured lines, mostly stretches, in Si, Ge, III–V and II–VI compounds and oxides. Taking the anharmonic fundamental where one is given, it was 3.3% off on average and 12% at worst, and its changes between defects in one host were 15% off, with the right sign in all 61 that were over 3%. Ten of those stretches have only a harmonic value, which was 5% too high on average. With the same anharmonic shifts, HSE06 was about 4% off (mostly too high), PBEsol 6% (mostly too low) and RPBE 3%."], "members": [{"member": "v_Al–H_i(-1)", "note": "In r²SCAN it lies 280% above the host's phonon bands. The light atom with the largest share is H (94%), which is nearest to O at 0.97 Å.", "r²SCAN": 3633.0, "HSE06": 3693.0, "PBEsol": 3451.0, "RPBE": 3556.0}, {"member": "v_Al–H_i(-2)", "note": "In r²SCAN it lies 285% above the host's phonon bands. The light atom with the largest share is H (94%), which is nearest to O at 0.97 Å.", "r²SCAN": 3681.0, "HSE06": 3741.0, "PBEsol": 3495.0, "RPBE": 3592.0}, {"member": "v_Al–H_i(0)", "note": "In r²SCAN it lies 288% above the host's phonon bands. The light atom with the largest share is H (94%), which is nearest to O at 0.97 Å.", "r²SCAN": 3710.0, "HSE06": 3778.0}, {"member": "v_O–H_i(+1)", "note": "In r²SCAN it lies 61% above the host's phonon bands. The light atom with the largest share is H (97%), which is nearest to Al at 1.71 Å and Al at 2.13 Å. The H is substitutional.", "r²SCAN": 1542.0, "HSE06": 1535.0, "PBEsol": 1492.0, "RPBE": 1549.0}, {"member": "v_O–H_i(-1)", "note": "In r²SCAN it lies 125% above the host's phonon bands. The light atom with the largest share is H (98%), which is nearest to Al at 1.59 Å and Al at 1.59 Å.", "r²SCAN": 2150.0, "HSE06": 2110.0, "PBEsol": 2038.0, "RPBE": 2107.0}, {"member": "H_i–H_i(0)", "note": "In r²SCAN it lies 362% above the host's phonon bands. The light atom with the largest share is H (50%), which is nearest to H at 0.73 Å and Al at 1.91 Å.", "r²SCAN": 4413.0, "HSE06": 4428.0, "PBEsol": 4113.0, "RPBE": 4308.0}, {"member": "N_O–H_i(0)", "note": "In r²SCAN it lies 272% above the host's phonon bands. The light atom with the largest share is H (94%), which is nearest to N at 1.01 Å.", "r²SCAN": 3550.0, "HSE06": 3586.0, "PBEsol": 3410.0, "RPBE": 3488.0}, {"member": "F_O–H_i(0)", "note": "In r²SCAN it lies 110% above the host's phonon bands. The light atom with the largest share is H (98%), which is nearest to Al at 1.60 Å and Al at 1.68 Å.", "r²SCAN": 2005.0, "HSE06": 1977.0, "PBEsol": 1921.0, "RPBE": 1979.0}, {"member": "Mg_Al–H_i(0)", "note": "In r²SCAN it lies 245% above the host's phonon bands. The light atom with the largest share is H (94%), which is nearest to O at 0.99 Å.", "r²SCAN": 3297.0, "HSE06": 3387.0, "PBEsol": 2872.0, "RPBE": 3101.0}, {"member": "Si_Al–H_i(0)", "note": "In r²SCAN it lies 133% above the host's phonon bands. The light atom with the largest share is H (98%), which is nearest to Si at 1.50 Å and Al at 1.69 Å.", "r²SCAN": 2223.0, "HSE06": 2207.0, "PBEsol": 2138.0, "RPBE": 2192.0}, {"member": "Ga_Al–H_i(+1)", "note": "In r²SCAN it lies 86% above the host's phonon bands. The light atom with the largest share is H (88%), which is nearest to O at 1.09 Å and O at 1.34 Å.", "r²SCAN": 1774.0, "HSE06": 1901.0, "PBEsol": 1419.0, "RPBE": 1773.0}, {"member": "Ga_Al–H_i(-1)", "note": "In r²SCAN it lies 117% above the host's phonon bands. The light atom with the largest share is H (98%), which is nearest to Al at 1.61 Å and Al at 1.61 Å.", "r²SCAN": 2072.0, "HSE06": 2039.0, "PBEsol": 1985.0, "RPBE": 2041.0}, {"member": "Hf_Al–H_i(-1)", "note": "In r²SCAN it lies 80% above the host's phonon bands. The light atom with the largest share is H (97%), which is nearest to Al at 1.76 Å and Al at 1.76 Å.", "r²SCAN": 1721.0, "HSE06": 1702.0, "PBEsol": 1639.0, "RPBE": 1682.0}, {"member": "Hf_Al–H_i(-2)", "note": "In r²SCAN it lies 78% above the host's phonon bands. The light atom with the largest share is H (97%), which is nearest to Al at 1.75 Å and Al at 1.76 Å.", "r²SCAN": 1699.0, "HSE06": 1680.0, "PBEsol": 1606.0, "RPBE": 1644.0}, {"member": "Hf_Al–H_i(0)", "note": "In r²SCAN it lies 78% above the host's phonon bands. The light atom with the largest share is H (97%), which is nearest to Al at 1.79 Å and Al at 1.79 Å.", "r²SCAN": 1697.0, "HSE06": 1677.0, "PBEsol": 1636.0, "RPBE": 1680.0}], "agreement": {"margin": 10.0, "all methods": {"on_each_member's_sign": {"agree": 15, "disagree": 0}, "on_each_pair's_order": {"agree": 99, "disagree": 4, "too_close_to_tell": 2}}, "HSE06 against r²SCAN": {"on_each_member's_sign": {"agree": 15, "disagree": 0}, "on_each_pair's_order": {"agree": 104, "disagree": 0, "too_close_to_tell": 1}, "mean_difference": 18.3, "mean_absolute_difference_as_percent_of_the_mean_size": 1.6, "mean_absolute_difference_in_changes_between_members_as_percent_of_their_mean_size": 5.3}, "PBEsol against r²SCAN": {"on_each_member's_sign": {"agree": 14, "disagree": 0}, "on_each_pair's_order": {"agree": 85, "disagree": 4, "too_close_to_tell": 2}, "mean_difference": -160.0, "mean_absolute_difference_as_percent_of_the_mean_size": 6.3, "mean_absolute_difference_in_changes_between_members_as_percent_of_their_mean_size": 11.7}, "RPBE against r²SCAN": {"on_each_member's_sign": {"agree": 14, "disagree": 0}, "on_each_pair's_order": {"agree": 89, "disagree": 0, "too_close_to_tell": 2}, "mean_difference": -54.6, "mean_absolute_difference_as_percent_of_the_mean_size": 2.2, "mean_absolute_difference_in_changes_between_members_as_percent_of_their_mean_size": 5.1}}}]}